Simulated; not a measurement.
{"series": "Wet etching by HF₂⁻ with NH₄⁺, with 3 further water molecules: Si–OSiH₃, with OH or CH₃ on the centre", "what_changes": "the number of CH₃ groups on the centre", "about": "These values are gathered from the members' own records, and the series may have further members that aren't given here. A pair of members is compared in the methods that have both. The methods disagree on it if two put it in opposite orders, each by more than any stated margin, and it's otherwise too close to tell if one is within that margin. Signs are counted likewise. A percentage is null where the mean size is within the margin. Agreement between methods doesn't show that they're right.", "quantities": [{"quantity": "the free-energy barrier at 25 °C, in kJ/mol, as the largest rise from the separate reactants, their complex or an intermediate", "methods_and_checks": ["Each cluster is a free molecule, whose name gives the bond that breaks after a dash, or as atoms 1 and 2 of its SMILES, and one step's rate isn't a film's etch rate. The functionals' values are def2-TZVPD single points by PySCF 2.15.1, in SMD water unless another continuum is named, on B3LYP-D4's structures, which a learned potential proposed, and with B3LYP-D4's vibrations. Any CCSD(T) is Psi4 1.11's DLPNO, with MP2's correction to the basis limit and ωB97M-V's solvation. The separate reactants are the cluster alone, and the etchant with its waters, each at 1 mol/L but for water, which is pure. Every method's barrier is along the path whose top is the lowest found by ωB97M-V, though it may start from a minimum beside that path, and every method's highest free energy is on that same path, which needn't be the lowest by the other methods. These calculations missed their check against measurements. ωB97M-V's barriers are 13 kJ/mol (17%) off on average for molecules in water, and order 49 of 53 clearly different pairs rightly, but its differences are about as far off as the measured ones are large. Against films' etch rates it's 27 kJ/mol (30%) off for Si, Ge and their compounds, and 44 (54%) too low for metals' oxides. It orders only 24 of 35 clear pairs of films rightly, and wrongly makes nitride faster than silica in dilute HF, and Ge slower than Si in H₂O₂.", "The etchant's parts start together, and the cost of bringing them together from a dilute bath is left out."], "members": [{"member": "Si(OH)₃–OSiH₃", "note": "Associative. Its zero leaves out the coming together of HF₂⁻ and NH₄⁺ from a dilute bath, whose free energy is +11 kJ/mol by ωB97M-V at 1 mol/L, from three waters round each.", "ωB97M-V": 49.9}, {"member": "Si(CH₃)(OH)₂–OSiH₃", "note": "Associative. Its zero leaves out the coming together of HF₂⁻ and NH₄⁺ from a dilute bath, whose free energy is +11 kJ/mol by ωB97M-V at 1 mol/L, from three waters round each.", "ωB97M-V": 73.3, "PBE0-D3(BJ)": 70.1, "r²SCAN-D4": 60.7, "LC-ωPBE-D3(BJ)": 75.5, "ωB97M-V in C-PCM": 79.8}, {"member": "Si(CH₃)₂(OH)–OSiH₃", "note": "Associative. Its zero leaves out the coming together of HF₂⁻ and NH₄⁺ from a dilute bath, whose free energy is +11 kJ/mol by ωB97M-V at 1 mol/L, from three waters round each.", "ωB97M-V": 73.0, "PBE0-D3(BJ)": 75.2, "r²SCAN-D4": 69.8, "LC-ωPBE-D3(BJ)": 75.4, "ωB97M-V in C-PCM": 76.1}, {"member": "Si(CH₃)₃–OSiH₃", "note": "Direct. Its zero leaves out the coming together of HF₂⁻ and NH₄⁺ from a dilute bath, whose free energy is +11 kJ/mol by ωB97M-V at 1 mol/L, from three waters round each.", "ωB97M-V": 73.5, "PBE0-D3(BJ)": 84.8, "r²SCAN-D4": 77.1, "LC-ωPBE-D3(BJ)": 77.9, "ωB97M-V in C-PCM": 87.7}]}, {"quantity": "the path's highest free energy above the separate reactants at 25 °C, in kJ/mol", "methods_and_checks": ["Each cluster is a free molecule, whose name gives the bond that breaks after a dash, or as atoms 1 and 2 of its SMILES, and one step's rate isn't a film's etch rate. The functionals' values are def2-TZVPD single points by PySCF 2.15.1, in SMD water unless another continuum is named, on B3LYP-D4's structures, which a learned potential proposed, and with B3LYP-D4's vibrations. Any CCSD(T) is Psi4 1.11's DLPNO, with MP2's correction to the basis limit and ωB97M-V's solvation. The separate reactants are the cluster alone, and the etchant with its waters, each at 1 mol/L but for water, which is pure. Every method's barrier is along the path whose top is the lowest found by ωB97M-V, though it may start from a minimum beside that path, and every method's highest free energy is on that same path, which needn't be the lowest by the other methods. These calculations missed their check against measurements. ωB97M-V's barriers are 13 kJ/mol (17%) off on average for molecules in water, and order 49 of 53 clearly different pairs rightly, but its differences are about as far off as the measured ones are large. Against films' etch rates it's 27 kJ/mol (30%) off for Si, Ge and their compounds, and 44 (54%) too low for metals' oxides. It orders only 24 of 35 clear pairs of films rightly, and wrongly makes nitride faster than silica in dilute HF, and Ge slower than Si in H₂O₂.", "The etchant's parts start together, and the cost of bringing them together from a dilute bath is left out."], "members": [{"member": "Si(OH)₃–OSiH₃", "ωB97M-V": 49.9}, {"member": "Si(CH₃)(OH)₂–OSiH₃", "ωB97M-V": 73.3, "PBE0-D3(BJ)": 70.1, "r²SCAN-D4": 60.7, "LC-ωPBE-D3(BJ)": 75.5, "ωB97M-V in C-PCM": 79.8}, {"member": "Si(CH₃)₂(OH)–OSiH₃", "ωB97M-V": 73.0, "PBE0-D3(BJ)": 75.2, "r²SCAN-D4": 69.8, "LC-ωPBE-D3(BJ)": 75.4, "ωB97M-V in C-PCM": 76.1}, {"member": "Si(CH₃)₃–OSiH₃", "ωB97M-V": 73.5, "PBE0-D3(BJ)": 84.8, "r²SCAN-D4": 77.1, "LC-ωPBE-D3(BJ)": 77.9, "ωB97M-V in C-PCM": 87.7}]}]}